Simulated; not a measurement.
{"formula": "Y2Au3Sn", "space_group": "Pmm2", "property": "plasma frequency and Fermi velocity", "method": {"name": "r²SCAN", "program": "The DFT code and BoltzTraP2 26.3.1", "known_error": "In our tests on 28 metals, its plasma frequencies missed the measured ones by 13% in the median and were mostly too high, most of all in the magnets Fe and FeSn, at 1.7 and 2.6 times the measured."}, "notes": ["BoltzTraP2 interpolated the bands from 1704 irreducible k-points. The sums over the Fermi surface are at 300 K, without spin–orbit coupling. The plasma frequency is Drude's, unscreened. All electrons are taken to have one mean free path λ, which isn't calculated. Correlations that make electrons heavier are left out."], "values": {"plasma_frequency_eV": 4.32, "rms_fermi_velocity_1e5_m_per_s": 6.01, "resistivity_times_mean_free_path_1e-16_ohm_m2": 17.0, "lowest_plasma_frequency_eV": 3.08, "highest_plasma_frequency_eV": 5.54, "resistivity_times_mean_free_path_along_best_axis_1e-16_ohm_m2": 11.0, "resistivity_times_mean_free_path_along_worst_axis_1e-16_ohm_m2": 36.4}, "structure": {"cell": {"a": 3.519, "b": 4.631, "c": 8.266}, "sites": [["Y", "1a", 0, 0, 0], ["Y", "1b", 0, 0.5, 0.4538], ["Au", "1c", 0.5, 0, 0.3114], ["Au", "1c", 0.5, 0, 0.6398], ["Au", "1d", 0.5, 0.5, 0.1353], ["Sn", "1d", 0.5, 0.5, 0.8043]], "relaxed_in": "r²SCAN", "starting_structure": "a guess, made by putting other elements into a known structure and scaling its cell"}, "ground_state": {"method": "r²SCAN", "program": "dft", "energy_above_hull_meV_per_atom": 88, "magnetic_order": "none"}, "notes_on_the_results": {"notes": ["The plasma frequency is 5.54 eV along a, 3.95 along b and 3.08 along c, with a root mean square of 4.32. On their own k-mesh, these sums have 0.44 states per eV and atom at the Fermi level.", "The resistivity times λ is 11.0 × 10⁻¹⁶ Ω m² along a, 17.4 along b and 36.4 along c, with a harmonic mean of 17.0."]}, "run_times": {"this_property": ["r²SCAN single point with band energies (6 atoms, 336 k-points, bands at 100 k-points): 29 s on 4 vCPUs (AMD EPYC).", "r²SCAN single point with band energies, 7 runs (6 atoms, 336 k-points): from 9 s (bands at 265 k-points) to 20 s (bands at 852 k-points) on 16 vCPUs (AMD EPYC), summing to 1.8 min.", "BoltzTraP2, band interpolation and Boltzmann transport, 4 runs (6 atoms, 6 bands): from 6 s (100 irreducible k-points) to 25 s (1,704 irreducible k-points) on 4 vCPUs (AMD EPYC), summing to 46 s.", "Together these used 34 vCPU-minutes."]}}